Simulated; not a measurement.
{"formula": "Sc5IrBi2", "space_group": "Pnma", "property": "Bader charges", "method": {"name": "r²SCAN, with Bader's analysis of the density", "program": "our DFT code", "known_error": "In our tests on over 100 crystals, our DFT code's and VASP's mean charges of an element differed by 0.01 e in the median, and by about 0.3 e at most, in perchlorates, where our DFT code's match a calculation with all the electrons."}, "notes": ["Sites are numbered by element in the order of the structure's list, and are given only where an element's atoms differ by 0.05 e or more.", "A Bader charge is not an oxidation state: in a salt it's usually smaller, and in an alloy it also counts how the atoms share the space.", "Our own script averages the atoms' charges, and gives any maximum of the density on a bond between two like atoms of a non-metal or metalloid to those atoms.", "Electrons between the atoms, as in an electride, count as an atom's unless the density has a maximum there.", "The values leave out spin–orbit coupling."], "caution": "The crystal's structure or ground state is in some doubt; see the notes after the results.", "structure": {"cell": {"a": 11.699, "b": 8.486, "c": 7.547}, "sites": [["Sc", "4c", -0.0016, 0.25, 0.0578], ["Sc", "4c", 0.2077, 0.25, 0.3359], ["Sc", "4c", 0.3106, 0.25, 0.8752], ["Sc", "8d", 0.0667, 0.0426, 0.674], ["Ir", "4c", 0.4914, 0.25, 0.0734], ["Bi", "8d", 0.1726, 0.5088, 0.0635]], "relaxed_in": "r²SCAN", "starting_structure": "a guess, made by putting other elements into another crystal's structure, and relaxing or resizing it with learned potentials"}, "values": {"mean_charges_e": {"Sc": 1.42, "Ir": -3.27, "Bi": -1.92}, "charges_of_unlike_sites_e": {"Sc1": 1.34, "Sc2": 1.5, "Sc3": 1.45, "Sc4": 1.41}, "mean_basin_volumes_Å3": {"Sc": 13.4, "Ir": 39.0, "Bi": 40.6}}, "ground_state": {"method": "r²SCAN", "program": "our DFT code", "energy_above_hull_meV_per_atom": 0, "magnetic_order": "ferromagnetic", "kind_of_order_is_decided_in_this_method": false}, "notes_on_the_results": {"notes": ["The remaining notes are on the crystal's structure and ground state.", "The magnetic order is undecided, since a rougher run with opposed spins, which are slight within the atomic spheres, ended near or below parallel spins and wasn't followed up. DFT often gives a metal weak moments that the real one lacks, so this one's may not be real."]}, "run_times": {"this_property": ["Our DFT code, r²SCAN single point with Bader charges (32 atoms, 120 k-points, spin-polarised): 5.6 min on 16 vCPUs (Intel Xeon)."]}}